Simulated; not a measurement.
{"reaction": "W(OH)Cl5 + H2O → W(OH)2Cl4 + HCl", "what": "Protolysis in the gas: the OH of H2O takes the place of Cl on W, and that leaves with its H.", "about": "One reaction of two uncharged molecules in the gas. The first is a precursor for atomic layer or chemical vapour deposition, a fragment of one or the product of its earlier exchanges, and the other a co-reactant, etchant, by-product or radical that it may meet. Such reactions run where doses overlap, and are only analogues of those on a surface. The reaction was listed by rule, so the same pair may react faster in another way, and its molecules may never have been made. Each is taken as a monomer, though some, such as BH3 and many of Al's, dimerise. Formulas show which atoms are joined, and no multiple bonds.", "method": {"program": "PySCF 2.15.1, in Gaussian basis sets with density fitting. Elements beyond Kr have scalar-relativistic core potentials, and lighter ones no relativity.", "search": "The learned potential OrbMol-v2 searched each molecule's shapes, conformers and spins. It sought the path from random guesses with the bonds half made, and by drawing the free molecules together, and followed each saddle down on both sides. Isomers of one complex are taken to interconvert freely.", "structures": "The lowest few forms of each molecule and the lowest path's saddles were relaxed in ωB97X-D3(BJ), in def2-TZVP with def2-SVP on C and H. So were that path's intermediates, and the reactants' complex and the deepest one where the potential binds them by over 34 kJ/mol, in one whole spin. That functional also gave the harmonic vibrations (by finite differences), the dipoles, the Mayer bond orders and the Hirshfeld charges, whose free atoms are spherical, spin-restricted Hartree–Fock ones.", "energies": "Single points on those structures in def2-TZVPD, with no counterpoise correction. ωB97M-V is the main method, and each molecule has the spin that is lowest in it. Open shells are unrestricted, and so is a singlet saddle, pair's complex or molecule with a partly filled d shell, where ωB97X-D3(BJ) finds that lower. Those states were tested for stability only in that functional, from which the others start. The d⁰ molecules of Cr, Ru and Os were tested too, unless a doubt says otherwise, but are taken as open shells only where all four functionals prefer that by 8 kJ/mol or more, since exact exchange favours it. Other singlet molecules are restricted and untested. r²SCAN has no exact exchange, and usually puts barriers too low. Spin–orbit coupling is left out, but for the levels of free O, OH and halogen atoms, which are from separate first-order PBE0 runs in our DFT code.", "CCSD(T)": "On restricted Hartree–Fock orbitals with a frozen core, in def2-TZVPP, plus MP2's change on going to def2-QZVPP. It isn't extrapolated to a complete basis. Transition metals' outer s and p shells, and the d shells of Ga to Br and In to I, are correlated in these valence bases with no counterpoise correction, which overbinds their saddles and complexes (by up to 26 kJ/mol, or 39%, in a few tests in MP2).", "thermal_terms": "Ideal gases at 1 bar, of rigid rotors with unscaled harmonic vibrations, each in one conformer. The entropy of modes under about 100 cm⁻¹ is damped by Grimme's formula. All the methods share these terms.", "rates": "Transition-state theory from the free reactants over each saddle, with Eckart's tunnelling. That is in series with their meeting, as hard spheres 5 Å across, and with the products' parting, by detailed balance with such a meeting (or for a single product, with its falling apart at kT/h). They're forward rates, in the limit of high pressure, with any complex in a steady state. An error of 10 kJ/mol changes one eightfold at 300 °C. The shared entropies' error can be tenfold too, and isn't in the spread."}, "known_errors": ["Against measurements on small molecules, ωB97M-V missed three of our five marks. Its reaction enthalpies are off by 7 kJ/mol on average (8%) in 27 cases with no transition metal, which passed, and by 20 (24%) in 14 with one, which missed. Its 16 rates of abstraction are off threefold on average, which passed. Its 12 other rates are off twentyfold, and their changes between like cases by 106%, which missed. The worst are its only two of transition metals: Ti(NMe2)4 with NH3 is ten million times too slow, for no known reason, and Fe(CO)4 with H2, which changes spin, 20,000 times too fast. Its 20 activation energies are off by 7 kJ/mol (42%), which missed. In that order CCSD(T), which lacks that Ti case, is off by 6%, 16%, elevenfold, eightfold and 21%. Four more cases have no calculated rate. Nearly all the rates are of silanes and germanes, and none is of Mo, W, Ru, Rh or Ir, nor of an exchange between centres, a silylation, an addition to an oxo or a transfer of O.", "In 47 random cases with a rate, most of them small, a separate search from other random starts gave one over ten times higher in 1 (2%), by 300,000 times, and over ten times lower in 2.", "DFT refines only the potential's lowest saddle for a stage, unless that fails. "], "molecules": {"W(OH)Cl5": {"spin": "singlet", "reacting_bonds": ["W–Cl 2.27 Å, order 1.16"], "charges_e": ["W +0.63"], "dipole_D": 2.19, "symmetry_number": 1}, "H2O": {"spin": "singlet", "reacting_bonds": ["H–O 0.96 Å, order 1.00"], "dipole_D": 2.05, "symmetry_number": 2}, "W(OH)2Cl4": {"spin": "singlet", "reacting_bonds": ["W–O 1.84 Å, order 1.32"], "charges_e": ["W +0.69"], "dipole_D": 1.12, "symmetry_number": 2}, "HCl": {"spin": "singlet", "reacting_bonds": ["H–Cl 1.28 Å, order 0.99"], "dipole_D": 1.26, "symmetry_number": 1}}, "reaction_enthalpy_at_298_K_kJ_mol": {"ωB97M-V": -30.7, "PW6B95-D3(BJ)": -19.3, "PBE0-D3(BJ)": -19.2, "r²SCAN-D4": -25.0, "CCSD(T)": -26.2, "range": "11.5 kJ/mol, 48% of their mean size", "signs": "agree"}, "of_which_zero_point_kJ_mol": -4.5, "reaction_entropy_at_298_K_J_mol_K": -12.9, "ωB97M-V_reaction_free_energy_at_1_bar_kJ_mol": {"100 °C": -26.0, "200 °C": -25.0, "300 °C": -24.2, "400 °C": -23.4}, "paths": [{"whole_spin": "singlet", "tries": 264, "path": "The lowest found. A lower one may exist.", "stages": [{"saddle_between": "the reactants' complex and the products' complex, by descents in DFT", "imaginary_mode_cm-1": "752i", "enthalpy_over_the_free_reactants_at_298_K_kJ_mol": {"ωB97M-V": 59.4, "PW6B95-D3(BJ)": 66.5, "PBE0-D3(BJ)": 62.9, "r²SCAN-D4": 54.2, "CCSD(T)": 63.0, "range": "12.3 kJ/mol, 20% of their mean size", "signs": "agree"}, "of_which_zero_point_kJ_mol": -1.0, "entropy_at_298_K_J_mol_K": -161.8, "parting": ["W–Cl 2.80 Å, order 0.49", "H–O 1.31 Å, order 0.27"], "forming": ["W–O 2.02 Å, order 0.86", "H–Cl 1.43 Å, order 0.66"], "charge_on_the_first_reactants_atoms_e": -0.04, "structure_Å": "W 0.00 0.00 0.00; Cl 0.63 1.20 -1.82; Cl -0.86 -0.68 2.00; Cl -1.40 -1.55 -1.23; Cl -0.43 2.53 1.13; Cl 1.96 0.58 1.07; O 1.08 -1.48 -0.33; H 0.68 -2.21 -0.82; O -1.79 0.89 -0.28; H -2.56 0.34 -0.47; H -1.55 1.94 0.46"}], "lowest_complexes_found": [{"what": "the reactants' complex", "enthalpy_over_the_free_reactants_at_298_K_kJ_mol": {"ωB97M-V": -53.7, "PW6B95-D3(BJ)": -48.5, "PBE0-D3(BJ)": -56.0, "r²SCAN-D4": -56.1, "range": "7.6 kJ/mol, 14% of their mean size", "signs": "agree"}, "entropy_at_298_K_J_mol_K": -130.8, "parting": ["W–Cl 2.38 Å, order 0.90", "H–O 0.97 Å, order 0.96"], "forming": ["W–O 3.88 Å, order 0.03", "H–Cl 2.44 Å, order 0.06"], "other_bonds_between_the_two": ["H–O 1.50 Å, order 0.23"], "charge_on_the_first_reactants_atoms_e": -0.16}]}], "rates": {"°C": [100, 200, 300, 400], "log10_rate_constant_cm3_per_molecule_and_s": {"ωB97M-V": [-23.0, -21.2, -19.9, -19.0], "PW6B95-D3(BJ)": [-24.0, -21.9, -20.5, -19.5], "PBE0-D3(BJ)": [-23.5, -21.5, -20.2, -19.2], "r²SCAN-D4": [-22.3, -20.6, -19.4, -18.6], "CCSD(T)": [-23.5, -21.6, -20.2, -19.3], "range": [1.7, 1.3, 1.1, 0.9]}, "ωB97M-V_log10_chance_per_collision": [-13.8, -11.9, -10.7, -9.8], "ωB97M-V_limited_at_300_°C_by": "a saddle", "ωB97M-V_tunnelling_factor_at_the_highest_saddle": [1.5, 1.3, 1.2, 1.1]}, "run_times": ["search over shapes, conformers and spins, with the learned potential OrbMol-v2, 4 runs (2 to 9 atoms): 10 to 49 s each on 4 vCPUs (AMD EPYC, Intel Xeon).", "ωB97X-D3(BJ) relaxations and vibrations, and single points in four functionals, in PySCF, 2 runs (8 to 9 atoms): 1,209 to 1,810 s each on 8 vCPUs (AMD EPYC).", "ωB97X-D3(BJ) relaxations and vibrations, and single points in four functionals, in PySCF, 2 runs (2 to 3 atoms): 8 to 18 s each on 4 vCPUs (AMD EPYC).", "search for a reaction's path, with the learned potential OrbMol-v2, 2 runs (11 atoms): 158 to 315 s each on 16 vCPUs (Intel Xeon).", "ωB97X-D3(BJ) saddle search and vibrations, and single points in four functionals, in PySCF (11 atoms): 1,704 s on 16 vCPUs (AMD EPYC).", "ωB97X-D3(BJ) relaxation of a complex, its vibrations, and single points in four functionals, in PySCF (11 atoms): 1,484 s on 16 vCPUs (AMD EPYC).", "CCSD(T) in a triple-zeta basis, and MP2 in that and a quadruple-zeta one, in PySCF (11 atoms): 4,427 s on 32 vCPUs (AMD EPYC).", "CCSD(T) in a triple-zeta basis, and MP2 in that and a quadruple-zeta one, in PySCF, 2 runs (8 to 9 atoms): 1,409 to 1,752 s each on 16 vCPUs (AMD EPYC).", "CCSD(T) in a triple-zeta basis, and MP2 in that and a quadruple-zeta one, in PySCF, 2 runs (2 to 3 atoms): 4 to 5 s each on 4 vCPUs (AMD EPYC)."]}